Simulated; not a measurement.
{"formula": "Ti2Nb3Ru", "space_group": "P6_3/mmc", "property": "Bader charges", "method": {"name": "r²SCAN, with Bader's analysis of the density", "program": "our DFT code", "known_error": "In our tests on over 100 crystals, our DFT code's and VASP's mean charges of an element differed by 0.01 e in the median, and by about 0.3 e at most, in perchlorates, where our DFT code's match a calculation with all the electrons."}, "notes": ["A Bader charge is not an oxidation state: in a salt it's usually smaller, and in an alloy it also counts how the atoms share the space.", "Our own script averages the atoms' charges, and gives any maximum of the density on a bond between two like atoms of a non-metal or metalloid to those atoms.", "Electrons between the atoms, as in an electride, count as an atom's unless the density has a maximum there."], "values": {"mean_charges_e": {"Ti": 1.15, "Nb": -0.13, "Ru": -1.93}, "mean_basin_volumes_Å3": {"Ti": 12.7, "Nb": 19.2, "Ru": 23.6}}, "structure": {"cell": {"a": 5.465, "c": 8.244}, "sites": [["Ti", "4f", "1/3", "2/3", 0.0616], ["Nb", "6h", 0.8307, 0.6614, 0.25], ["Ru", "2a", 0, 0, 0]], "relaxed_in": "r²SCAN", "starting_structure": "a guess, made by putting other elements into a known structure and scaling its cell"}, "ground_state": {"method": "r²SCAN", "program": "our DFT code", "energy_above_hull_meV_per_atom": 225, "magnetic_order": "none"}, "run_times": {"this_property": ["Our DFT code, r²SCAN single point with Bader charges (12 atoms, 486 k-points): 34 s on 4 vCPUs (AMD EPYC)."]}}